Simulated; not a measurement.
{"property": "how strain changes a point defect's energies", "host": "orthorhombic Si2N2O", "formula": "Si2N2O", "defect": "Al on a site of Si paired with an interstitial H", "symbol": "Al_Si–H_i", "method": "Plane-wave PAW DFT, in a supercell of 160 sites with one k-point away from Γ, Gaussian smearing of 0.01 eV and no symmetry, at 0 K and without vibrations, dispersion or spin–orbit coupling. Each charge starts from its own lowest site, structure and spin, which a search of many sites, rebonded shapes and random moves had found in r²SCAN and HSE06, without strain and with an older build. HSE06 relaxed the atoms to 0.005 eV/Å without strain, and to 0.01 at each strain of the series. DD-r²SCAN, r²SCAN and HSEsol each moved the atoms again, without strain. Each method has its own lattice and elastic constants, and its cutoff's middle is 510 eV in HSE06, 570 eV in DD-r²SCAN, 570 eV in r²SCAN and 570 eV in HSEsol. DD-r²SCAN is a dielectric-dependent global hybrid on r²SCAN, whose 31.1% of exact exchange is the inverse of r²SCAN's optical permittivity. Each relaxed cell was searched for lower electronic states, with an open shell's net spin held. A strained one starts from the unstrained structure and magnetic order, so another form may come lower under strain. Dipoles come from the stress less the perfect supercell's, averaged over the defect's own symmetry. Charged formation energies have Kumagai and Oba's correction, with r²SCAN's static permittivity and its slope in the strain. Their dipoles take the band edge's own slope, in place of the program's estimated offset.", "known_error": "Against measurements, and as a share of their mean size, HSE06 missed the volumes of 12 dopants in Si, Ge, GaAs and diamond by 20% on average, the pressure shifts of 16 levels in Si, Ge, GaAs and InP by 19%, and the traceless dipoles of 6 defects in Si and diamond by 26%, with every clear sign right. Most of those levels' shifts are largely the band's own. No other host was checked, and so no oxide or nitride.", "definitions": "Strain and stress are positive in tension. The conventional cell's a lies along x and its b in the plane of x and y, and tensors are listed as xx, yy, zz, yz, xz and xy. The elastic dipole is minus the formation energy's slope in the strain, with the atoms' chemical potentials fixed. The relaxation volume is that energy's slope in the pressure, where 1 Å³ is 6.24 meV/GPa. It's the crystal's change of volume at a fixed number of sites. An atom's listed neighbours are only its nearest, and may leave out bonds that are over about a tenth longer. A charged defect's values depend on where its electrons go, and have the Fermi level tied to the valence band's top unless they name the conduction band. Where a strain splits either edge, dipoles and slopes take its mean, while the series takes the highest valence state and the lowest conduction one. Under biaxial strain the crystal is a film on the named plane with a free face, and under uniaxial stress a bar along the named direction with free sides, both by linear elasticity. The values hold only for the printed form and its copies under the host's symmetry. Any form on an unlike site or along an unlike bond wasn't strained, though it can lie close in energy and have slopes of the other sign.", "notes": ["At the charge -2: In the search this pair lay above its separated parts at every Fermi level, so it isn't bound, and would last only while they can't move.", "All the methods share a supercell and k-point that needn't have the host's symmetry. Where an unpaired electron has nearly equal orbitals to choose from, that can pick one or turn the dipole.", "r²SCAN has no value for the charge +1, since a carrier spread over the supercell.", "At a biaxial strain of +2% in HSE06, the charge -2 may have changed its form, as an atom moved 0.50 Å and its energy is 20 meV lower than the stresses account for."], "host_crystal": {"space_group": "Cmc2_1", "a_b_c_Å": {"HSE06": [8.887, 5.506, 4.857], "DD-r²SCAN": [8.832, 5.474, 4.829], "r²SCAN": [8.885, 5.501, 4.856], "HSEsol": [8.856, 5.485, 4.836]}, "volume_per_atom_Å3": {"HSE06": 11.88, "DD-r²SCAN": 11.67, "r²SCAN": 11.87, "HSEsol": 11.75}, "bulk_modulus_GPa": {"HSE06": 143, "DD-r²SCAN": 147, "r²SCAN": 134, "HSEsol": 139}, "elastic_constants_in_HSE06_GPa": {"C11": 337, "C12": 91, "C13": 59, "C22": 260, "C23": 39, "C33": 337, "C44": 143, "C55": 64, "C66": 80}, "band_gap_eV": {"HSE06": 6.59, "DD-r²SCAN": 8.2, "r²SCAN": 5.63, "HSEsol": 6.57}, "gap_under_pressure_meV_per_GPa": {"HSE06": 57.8, "DD-r²SCAN": 63.2, "r²SCAN": 66.4, "HSEsol": 59.0}, "dipole_to_add_per_unit_charge_for_the_conduction_band_in_HSE06_eV": [11.1, 5.8, 9.1, 0.0, 0.0, 0.0]}, "states": [{"charge": 1, "net_spin_μB": 1, "structure_in_HSE06": {"point_group_within_0.04_Å": "1", "in_words": "One Al has 1 O at 1.68 Å and 3 N at 1.78 to 1.93 Å, and lies on a site of Si, which in the perfect crystal has 4 neighbours at a mean 1.70 Å. One H lies between the sites, with 1 N at 1.03 Å. The largest moments, in μB, are 0.65 on N.", "nearest_atoms_Å": ["Al -0.34 1.09 0.20", "H 0.33 -1.09 -0.20", "N -0.58 -0.70 -0.49", "O 1.31 1.38 0.04", "N -1.46 2.25 -0.56", "N -0.84 0.79 1.99"]}, "Bader_charges_and_volumes_in_HSE06": "Al +2.53 e and 3.6 Å³; H +0.42 e and 3.7 Å³; the perfect host's N -2.39 e and 17.4 Å³; the perfect host's O -1.69 e and 17.7 Å³; the perfect host's Si +3.24 e and 3.0 Å³", "elastic_dipole_eV": {"HSE06": [2.3, 1.8, 3.1, -1.4, 1.1, -0.2], "DD-r²SCAN": [1.6, 1.5, 2.8, -1.3, 1.2, -0.2], "HSEsol": [1.3, 0.9, 2.5, -1.4, 1.0, -0.3]}, "relaxation_volume_Å3": {"HSE06": 2.6, "DD-r²SCAN": 2.1, "HSEsol": 1.8}, "relaxation_volume_with_the_Fermi_level_at_the_conduction_band_Å3": {"HSE06": 11.9, "DD-r²SCAN": 12.3, "HSEsol": 11.2}, "slopes_of_the_formation_energy": {"meV_per_%_of_biaxial_strain": {"(0 0 1)": {"HSE06": -31, "DD-r²SCAN": -24, "HSEsol": -16}}, "meV_per_%_of_strain_under_uniaxial_stress": {"[1 0 0]": {"HSE06": -12, "DD-r²SCAN": -8, "HSEsol": -7}}}}, {"charge": 0, "net_spin_μB": 0, "structure_in_HSE06": {"point_group_within_0.1_Å": "1", "in_words": "One Al has 1 O at 1.70 Å, 2 N at 1.80 to 1.81 Å and 1 N at 1.97 Å, and lies 0.15 Å from a site of Si, which in the perfect crystal has 4 neighbours at a mean 1.70 Å. One H lies between the sites, with 1 N at 1.03 Å.", "nearest_atoms_Å": ["Al -0.33 1.09 0.24", "H 0.32 -1.08 -0.24", "N -0.58 -0.70 -0.54", "O 1.31 1.34 -0.12", "N -1.43 2.25 -0.60", "N -0.77 0.81 1.97"]}, "Bader_charges_and_volumes_in_HSE06": "Al +2.53 e and 3.6 Å³; H +0.42 e and 3.7 Å³", "elastic_dipole_eV": {"HSE06": [4.9, 3.2, 4.2, -1.5, 0.0, -1.7], "DD-r²SCAN": [4.9, 3.0, 4.1, -1.6, 0.0, -1.8], "r²SCAN": [4.4, 2.7, 4.1, -1.5, 0.0, -1.7], "HSEsol": [4.4, 2.8, 3.7, -1.5, 0.0, -1.7]}, "relaxation_volume_Å3": {"HSE06": 4.5, "DD-r²SCAN": 4.2, "r²SCAN": 4.3, "HSEsol": 4.0}, "slopes_of_the_formation_energy": {"meV_per_%_of_biaxial_strain": {"(0 0 1)": {"HSE06": -69, "DD-r²SCAN": -68, "r²SCAN": -61, "HSEsol": -61}}, "meV_per_%_of_strain_under_uniaxial_stress": {"[1 0 0]": {"HSE06": -33, "DD-r²SCAN": -34, "r²SCAN": -31, "HSEsol": -30}}}}, {"charge": -2, "net_spin_μB": 0, "structure_in_HSE06": {"point_group_within_0.1_Å": "1", "in_words": "One Al has 1 O at 1.71 Å and 3 N at 1.84 to 1.85 Å, and lies on a site of Si, which in the perfect crystal has 4 neighbours at a mean 1.70 Å. One H lies between the sites, with 1 Si at 1.55 Å. The host's other largest moves are O by 0.49 Å, O by 0.42 Å and Si by 0.34 Å.", "nearest_atoms_Å": ["H -0.89 0.23 -0.95", "Al 0.89 -0.21 0.94", "Si -1.89 1.31 -1.43", "O -0.71 -0.79 1.05", "N 1.42 0.01 2.69", "N 1.96 -1.46 0.12", "N 1.25 1.42 0.13", "O -0.53 2.10 -2.02"]}, "Bader_charges_and_volumes_in_HSE06": "Al +2.53 e and 3.5 Å³; H -0.73 e and 7.8 Å³", "elastic_dipole_eV": {"HSE06": [14.0, 5.6, 15.4, 3.7, -1.5, 2.7], "DD-r²SCAN": [15.3, 6.1, 16.5, 3.9, -1.6, 2.9], "r²SCAN": [14.4, 6.4, 16.0, 3.6, -1.6, 2.9], "HSEsol": [14.0, 5.4, 15.0, 3.8, -1.6, 2.6]}, "relaxation_volume_Å3": {"HSE06": 12.3, "DD-r²SCAN": 13.0, "r²SCAN": 13.8, "HSEsol": 12.3}, "relaxation_volume_with_the_Fermi_level_at_the_conduction_band_Å3": {"HSE06": -6.2, "DD-r²SCAN": -7.3, "r²SCAN": -7.4, "HSEsol": -6.6}, "slopes_of_the_formation_energy": {"meV_per_%_of_biaxial_strain": {"(0 0 1)": {"HSE06": -151, "DD-r²SCAN": -171, "r²SCAN": -169, "HSEsol": -152}}, "meV_per_%_of_strain_under_uniaxial_stress": {"[1 0 0]": {"HSE06": -101, "DD-r²SCAN": -112, "r²SCAN": -105, "HSEsol": -103}}}}], "levels": [{"transition": "(+1/0)", "notes": ["In HSEsol it lies outside the gap."], "above_the_valence_band_eV": {"HSE06": 0.03, "DD-r²SCAN": 0.91, "HSEsol": -0.01}, "growth_of_its_distance_from_the_valence_band_meV_per_GPa": {"HSE06": 11, "DD-r²SCAN": 13, "HSEsol": 14}, "growth_of_its_distance_from_the_conduction_band_meV_per_GPa": {"HSE06": 46, "DD-r²SCAN": 50, "HSEsol": 45}}, {"transition": "(0/-2)", "above_the_valence_band_eV": {"HSE06": 4.73, "DD-r²SCAN": 5.71, "r²SCAN": 4.04, "HSEsol": 4.77}, "growth_of_its_distance_from_the_valence_band_meV_per_GPa": {"HSE06": 25, "DD-r²SCAN": 27, "r²SCAN": 30, "HSEsol": 26}, "growth_of_its_distance_from_the_conduction_band_meV_per_GPa": {"HSE06": 33, "DD-r²SCAN": 36, "r²SCAN": 37, "HSEsol": 33}}], "agreement_of_the_methods": "Each of the defect's volumes and slopes has 3 to 4 methods. Of the 15 that aren't close to zero, they agree on every sign, and their range is a median 12% of the largest size. They agree on the order of the charges' volumes.", "series_in_HSE06": {"hydrostatic_pressure": {"volume_change_%": [-1.5, 0.0, 1.5], "pressure_GPa": [2.08, 0.0, -2.21], "band_gap_eV": [6.716, 6.587, 6.467], "charge_+1": {"change_in_formation_energy_meV": [24, 0, -47], "the_same_at_the_conduction_band_meV": [152, 0, -168], "mean_distance_from_Al_to_its_1_nearest_O_Å": [1.676, 1.678, 1.681], "mean_distance_from_H_to_its_1_nearest_N_Å": [1.029, 1.029, 1.029]}, "charge_0": {"change_in_formation_energy_meV": [53, 0, -68], "mean_distance_from_Al_to_its_1_nearest_O_Å": [1.696, 1.698, 1.7], "mean_distance_from_H_to_its_1_nearest_N_Å": [1.028, 1.028, 1.028]}, "charge_-2": {"change_in_formation_energy_meV": [162, 0, -165], "mean_distance_from_Al_to_its_1_nearest_O_Å": [1.711, 1.71, 1.711], "mean_distance_from_H_to_its_1_nearest_Si_Å": [1.565, 1.553, 1.552]}, "(+1/0)_above_the_valence_band_eV": [0.056, 0.026, 0.006], "(0/-2)_above_the_valence_band_eV": [4.789, 4.686]}, "biaxial_strain_on_(0 0 1)": {"strain_%": [-2.0, -1.0, 0.0, 1.0, 2.0], "stress_GPa": [-6.86, -3.59, 0.0, 3.87, 7.85], "volume_change_per_unit_strain": 1.71, "band_gap_eV": [6.892, 6.735, 6.587, 6.447, 6.306], "rise_of_the_valence_top_beyond_its_mean_slope_meV": [-27, -7, 0, -6, -22], "charge_+1": {"change_in_formation_energy_meV": [-37, 5, 0, -57, -159], "the_same_at_the_conduction_band_meV": [268, 153, 0, -197, -441], "mean_distance_from_Al_to_its_1_nearest_O_Å": [1.673, 1.675, 1.678, 1.683, 1.689], "mean_distance_from_H_to_its_1_nearest_N_Å": [1.029, 1.029, 1.029, 1.029, 1.029]}, "charge_0": {"change_in_formation_energy_meV": [81, 55, 0, -86, -200], "mean_distance_from_Al_to_its_1_nearest_O_Å": [1.691, 1.694, 1.698, 1.703, 1.71], "mean_distance_from_H_to_its_1_nearest_N_Å": [1.028, 1.028, 1.028, 1.028, 1.028]}, "charge_-2": {"change_in_formation_energy_meV": [296, 151, 0, -149, -342], "mean_distance_from_Al_to_its_1_nearest_O_Å": [1.709, 1.709, 1.71, 1.713, 1.711], "mean_distance_from_H_to_its_1_nearest_Si_Å": [1.615, 1.571, 1.553, 1.554, 1.667]}, "(+1/0)_above_the_valence_band_eV": [0.144, 0.076, 0.026, -0.003, -0.015], "notes": ["At +1% and +2%, (+1/0) lies in the valence band, so the charge +1 isn't stable in the gap there, though the supercell holds it."]}, "uniaxial_stress_along_[1 0 0]": {"strain_%": [-1.0, 0.0, 1.0], "stress_GPa": [-2.97, 0.0, 3.0], "volume_change_per_unit_strain": 0.53, "band_gap_eV": [6.659, 6.587, 6.501], "charge_+1": {"change_in_formation_energy_meV": [7, 0, -18], "the_same_at_the_conduction_band_meV": [78, 0, -104], "mean_distance_from_Al_to_its_1_nearest_O_Å": [1.675, 1.678, 1.682], "mean_distance_from_H_to_its_1_nearest_N_Å": [1.029, 1.029, 1.029]}, "charge_0": {"change_in_formation_energy_meV": [29, 0, -37], "mean_distance_from_Al_to_its_1_nearest_O_Å": [1.694, 1.698, 1.702], "mean_distance_from_H_to_its_1_nearest_N_Å": [1.028, 1.028, 1.028]}, "charge_-2": {"change_in_formation_energy_meV": [97, 0, -104], "mean_distance_from_Al_to_its_1_nearest_O_Å": [1.707, 1.71, 1.714], "mean_distance_from_H_to_its_1_nearest_Si_Å": [1.555, 1.553, 1.55]}, "(+1/0)_above_the_valence_band_eV": [0.049, 0.026, 0.008]}}, "run_times": ["HSE06 relaxation and search for lower states of the perfect supercell, in the DFT code (160 atoms): 24 s on one H200.", "HSE06 relaxation and search for lower states, in the DFT code, 4 runs (161 atoms): 27 to 29 s each on one H100.", "HSE06 relaxations and searches for lower states under strain of the perfect supercell, in the DFT code, 3 runs (160 atoms): 44 to 80 s each on one H200.", "HSE06 relaxations and searches for lower states under strain, in the DFT code, 3 runs (161 atoms): 160 to 175 s each on one H100.", "DD-r²SCAN relaxation and search for lower states of the perfect supercell, in the DFT code (160 atoms): 47 s on one H200.", "DD-r²SCAN relaxation and search for lower states, in the DFT code, 3 runs (161 atoms): 38 to 40 s each on one H100.", "r²SCAN relaxation and search for lower states of the perfect supercell, in the DFT code (160 atoms): 101 s on 8 vCPUs (AMD EPYC).", "r²SCAN relaxation and search for lower states, in the DFT code, 3 runs (161 atoms): 125 to 426 s each on 8 vCPUs (AMD EPYC 9755).", "HSEsol relaxation and search for lower states of the perfect supercell, in the DFT code (160 atoms): 34 s on one H200.", "HSEsol relaxation and search for lower states, in the DFT code, 3 runs (161 atoms): 37 to 46 s each on one H100."]}